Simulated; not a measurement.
{"formula": "RaCa(BO3)F", "space_group": "Cm", "property": "orbital make-up of the electronic states", "method": {"name": "r²SCAN, with Löwdin's projections of the states", "program": "our DFT code", "known_error": "In our tests on 61 crystals, our DFT code and VASP agreed within 0.05 eV on a centre and 1 point on a share nine times in ten, but another choice of orbitals often changes a share by 10 to 60% of itself, and typically moves a centre by 0.1 eV, or by 0.3 for an early metal's d and 0.7 for a metal's p."}, "notes": ["Our DFT code projects the states on free atoms' orbitals, made orthogonal by Löwdin's method, and our own script averages over energy, so counts and shares are approximate.", "A shell's centre is the mean energy of the middle 80% of its filled states, over all its element's atoms, and its marks are the means around their 10% and 90% points. Its count includes its share of the bonds, so a formally empty shell has one too.", "What a shell has below the lowest energy that is counted, as in the 2s bands of N, O and F, is left out, so its count can be short.", "Energies are from the valence-band top, and states are counted down to −12 eV. A shell may have gaps between its marks, so its centre is a mean and needn't be a level. Weight in a distant band can pull a mark far out, and the centre too.", "The shares of the highest filled and the lowest empty state are means over any states that are degenerate with them. Those within 0.3 eV can differ, since a flatter band nearby can outweigh that state.", "The empty d shells of Ra and Ca are projected on for the shares, and not for the counts.", "The d shells of Ra and Ca are wide enough to take in part of the neighbours' states, so their weight in the filled states can be too high.", "The values leave out spin–orbit coupling.", "The remaining notes are on the crystal's structure and ground state.", "Nearly all the compounds of Ra from which the hull is built are copies of like elements' compounds, so a missing competing phase is likelier than usual.", "The gap in r²SCAN is typically 20 to 30% too narrow, by our tests."], "caution": "Some of these results are doubtful; see the notes after them.", "values": {"filled_shells": {"B 2p": {"electrons_per_atom": 1.1, "centre_eV": -3.91, "lower_mark_eV": -4.7, "upper_mark_eV": -3.3}, "O 2p": {"electrons_per_atom": 5.2, "centre_eV": -2.33, "lower_mark_eV": -4.9, "upper_mark_eV": -0.7}, "F 2p": {"electrons_per_atom": 5.8, "centre_eV": -3.89, "lower_mark_eV": -4.5, "upper_mark_eV": -3.4}}, "shares_within_0.3_eV_of_the_valence_band_top_percent": {"O 2p": 94, "Ra 6d": 2, "Ca 3d": 1, "the rest": 2}, "shares_within_0.3_eV_of_the_conduction_band_bottom_percent": {"Ra 6d": 19, "Ca 3d": 2, "O 2p": 2, "the rest": 76}, "shares_of_the_highest_filled_state_percent": {"O 2p": 96, "Ra 6d": 2, "the rest": 2}, "shares_of_the_lowest_empty_state_percent": {"Ra 6d": 18, "Ca 3d": 2, "O 2p": 1, "the rest": 80}}, "structure": {"cell": {"a": 8.943, "b": 15.985, "c": 4.464, "beta": 90.92}, "sites": [["Ra", "2a", 0, 0, 0], ["Ra", "4b", 0.076, 0.3513, 0.9601], ["Ca", "2a", 0.3318, 0, 0.5014], ["Ca", "4b", 0.4094, 0.3055, 0.459], ["B", "2a", 0.7118, 0, 0.4788], ["B", "4b", 0.2181, 0.1641, 0.4709], ["O", "2a", 0.583, 0, 0.6441], ["O", "4b", 0.1221, 0.0962, 0.4817], ["O", "4b", 0.1605, 0.2445, 0.4689], ["O", "4b", 0.277, 0.4256, 0.3973], ["O", "4b", 0.3712, 0.1524, 0.4626], ["F", "2a", 0.3204, 0, 0.0022], ["F", "4b", 0.4033, 0.3091, 0.9573]], "relaxed_in": "r²SCAN", "starting_structure": "a guess, made by putting other elements into another crystal's structure, with its cell estimated from like compounds, by learned potentials and a fit to DFT's volumes"}, "ground_state": {"method": "r²SCAN", "program": "our DFT code", "energy_above_hull_meV_per_atom": 0, "magnetic_order": "none"}, "notes_on_the_results": {"notes": ["The rest of the states lies in shells that aren't named, such as most elements' outer s, or in no orbital, as between the atoms. At the conduction-band bottom it is so large that the named shells are a poor description. Most metals' empty p shells aren't projected on, so their neighbours' counts and shares take in part of that weight."]}, "run_times": {"this_property": ["Our DFT code, r²SCAN single point with density of states, 2 runs (21 atoms, 96 k-points, 637-point k-mesh for the density of states): 3.0 to 3.2 min each on 16 vCPUs (Intel Xeon).", "Of these, the runs added for the analysis of the shells (methods run: r²SCAN) used 51 vCPU-minutes.", "Of these, the runs added for the analysis of the band edges (methods run: r²SCAN) used 47 vCPU-minutes.", "A calculation may also rest on runs that weren't added for it."]}}